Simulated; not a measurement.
{"material": "Fm-3m NdS(100) on Fm-3m NiO(100)", "family": "metals on semiconductors and insulators", "design": {"substrate": "NiO", "film": "NdS", "fit": 1}, "method": "One abrupt interface between two stoichiometric slabs in vacuum, at 0 K, with the film strained to the substrate. Indices are on the axes of each space group's standard setting. Each crystal was relaxed beforehand in r²SCAN+rVV10 in VASP. The learned potential PET-MAD ranked its faces and endings, and with D3 chose the arrangement, and but for magnetic metals and some other magnets set the film's thinning and inner displacements and each slab's far face, which DFT holds as they are. r²SCAN+rVV10 in our DFT code (PAW, 480 eV, dipole correction) relaxed up to 6 Å on each side of the interface, and the same atoms of each slab alone, for up to three pairs of endings. The values are those of the pair with the highest work of separation less the cost of its two cuts, which is the potential's less what the bare slabs gain in DFT. Band edges are those of the unstrained bulk crystals in HSE06, plus any spin–orbit shift from r²SCAN in VASP, lined up by the atoms' potentials in each slab's middle, and followed to the interface along any field there.", "check_against_measurements": {"summary": "The barriers were compared with published measurements on 249 pairs, whatever face was measured and with a pair's two barriers related by its measured gap, and were 0.45 eV off for electrons and 0.53 for holes (root mean square), with the largest misses on wide gaps. Their differences between two substrates under one metal beat predicting none, though for electrons only narrowly without the gaps of over 5 eV, but those between two metals on one substrate didn't: they were 0.44 eV off against 0.38, though 70% of those measured at 0.2 eV or more had the right sign. The works were compared with those of 62 pairs, mostly from liquid drops on ceramics or glass and then raised by 28% (the median by which the solid metals' calculated surface energies exceed their liquids' measured surface tensions), and were 0.76 J/m² too high on average, most of all on nitrides, SiC and diamond, and their differences were worse than predicting none (1.04 against 0.54 J/m²). The dipole is unchecked. Where two metals' barriers were calculated to differ by 0.65 eV or more, the measured difference was typically a third of that, so a ranking of metals is the calculation's, and may not hold in real contacts. The 25 electron barriers that were calculated at 0.6 eV or less, with 1.5 eV or more for holes, were 0.5 eV too low on average. About a fifth of the library was added after this comparison: most of its magnets, ordered alloys and semimetals, every crystal of over 24 atoms, and those with Pr, Nd or a noble gas. Eleven electron barriers with those metals, seven of them Cr's, were then 0.77 eV off, or 0.43 without Cr on BN, which was 2.2 eV too low. Three more were stopped unfinished.", "properties": {"electron barrier": {"bar": "missed, with an error in a change of substrate of 0.63 eV, against a bar of 0.40 and 1.31 for predicting no change", "least_change_taken_as_resolved": "0.65 eV"}, "hole barrier": {"bar": "missed, with an error in a change of substrate of 0.80 eV, against a bar of 0.40 and 1.71 for predicting no change", "least_change_taken_as_resolved": "0.8 eV"}}, "failed": {"a barrier's change between two metals on one substrate": "an error of 0.44 eV, against a bar of 0.40 and 0.38 for predicting no change", "work of separation": "an error in a change of 1.04 J/m², against a bar of 0.45 and 0.54 for predicting no change"}}, "warnings": ["HSE06 can miss a magnet's gap by over 1 eV. It makes those of iron(III)'s and chromium(III)'s oxides too wide, and those of manganese(II)'s compounds too narrow.", "The 4f electrons of Nd are held in the core, as for a trivalent atom, by pslibrary's PAW files with an added f projector that was set by agreement with VASP.", "Nothing tests how far the two crystals would react in time, or whether this interface could be grown. Other faces, endings or oxygen contents can give very different values."], "caution": "Some of these results are doubtful; see the notes after them.", "substrate": {"formula": "NiO", "space_group": "Fm-3m", "lattice_lengths_A": [4.149, 4.149, 4.149], "face": "(100)", "cells_in_the_ending": 1, "outer_planes_before_relaxing": "Ni₂O₂, Ni₂O₂ at 2.1 Å", "on_the_relaxed_bare_face": "each element's outermost atom lies at a depth of 0.0 Å for O and 0.0 Å for Ni", "space_group_note": "The group is that without the spins. The cell was relaxed in a magnetic order of lower symmetry.", "hse06_gap_eV": 4.63, "r2scan_rvv10_gap_without_spin_orbit_coupling_eV": 2.4, "spin_orbit_coupling_included": false, "bare_ionisation_energy_eV": 6.06, "bare_electron_affinity_eV": 1.43}, "film": {"formula": "NdS", "space_group": "Fm-3m", "lattice_lengths_A": [5.735, 5.735, 5.735], "face": "(100)", "cells_in_the_ending": 1, "outer_planes_before_relaxing": "NdS, NdS at 2.9 Å", "on_the_relaxed_bare_face": "each element's outermost atom lies at a depth of 0.0 Å for S and 0.3 Å for Nd", "note": "The lattice lengths are the unstrained crystal's, and the bare levels the strained film's.", "bare_work_function_eV": 2.35}, "fit": "2 cells of NdS(100) on 2 of NiO(100), with [010] along [01-1], in 34.4 Å² and 92 atoms; the film is strained by +2.4% and +2.2% in the plane and −0.4% along its normal", "values": {"electron_barrier_eV": 2.41, "hole_barrier_eV": 2.22, "work_of_separation_J_per_m2": 1.45, "shortest_distance_across_A": 2.35, "interface_dipole_eV": -1.49}, "standard_errors": {}, "definitions": {"electron_barrier_eV": "The substrate's conduction edge less the Fermi level.", "hole_barrier_eV": "The Fermi level less the substrate's valence edge.", "work_of_separation_J_per_m2": "The energy to part the interface into two relaxed slabs, with the film still strained.", "shortest_distance_across_A": "The shortest distance between an atom of the substrate and one of the film.", "interface_dipole_eV": "How far joining raises the film's levels against the substrate's, from where a common vacuum level puts them."}, "search": ["the learned potential PET-MAD, with D3's dispersion, relaxed 32 placings, and has a work of separation of 0.50 J/m² for this one", "NiO ends, before relaxing and in one cell of its face, in Ni₂O₂, Ni₂O₂ at 2.1 Å", "NdS ends, before relaxing and in one cell of its face, in NdS, NdS at 2.9 Å", "the potential has no spin, and was given Mg in place of Ni and La in place of Nd"], "other_endings": [], "bonding": "shortest distance across 2.35 Å (Nd–O, the film's atom first); contacts within 1.17 times their covalent radii and 0.7 Å of both atoms' shortest: Nd–O 5.8 per nm² at 2.35 Å", "magnetism": ["bulk NiO is antiferromagnetic, with 1.6 µB on Ni, which came lowest from 3 collinear starts in VASP's r²SCAN before it was relaxed, by 170 meV for each magnetic atom; longer and non-collinear orders weren't tried, and the real crystal's may differ", "in our DFT code's spheres, which differ from VASP's, its magnetic atoms nearest the interface have 1.4 µB on Ni, against 1.6 µB on Ni at the bare face; inside the slab they have 1.6 µB on Ni", "NiO's cells are counted as magnetic ones, and its slab's moments needn't cancel", "with spins started as in the bulk, the joined cell has 0.0 µB, and its parts 0.0"], "moments_of_the_structures_atoms_bohr_magnetons": [1.56, 0.06, -1.56, -0.06, 1.58, -0.03, -1.58, 0.03, 1.56, -0.0, -1.56, 0.0, 1.57, -0.0, -1.57, 0.0, 1.57, -0.0, -1.57, -0.0, 1.57, -0.0, -1.57, 0.0, 1.56, 0.01, -1.56, 0.01, 1.58, 0.01, -1.56, -0.01, 1.36, -0.06, -1.36, 0.03, 1.56, 0.06, -1.56, -0.06, 1.58, -0.03, -1.58, 0.03, 1.56, -0.0, -1.56, -0.0, 1.57, -0.0, -1.57, 0.0, 1.57, 0.0, -1.57, 0.0, 1.57, -0.0, -1.57, 0.0, 1.56, -0.01, -1.56, -0.01, 1.56, 0.01, -1.58, -0.01, 1.35, -0.03, -1.36, 0.06, 0.0, -0.0, 0.0, 0.0, -0.0, 0.0, 0.0, -0.0, 0.0, 0.0, -0.0, -0.0, -0.0, 0.0, 0.0, -0.0, -0.0, 0.0, -0.01, -0.0], "structure": {"cell_A": [[0.0, 5.862, 0.0], [-5.873, 0.0, 0.0], [0.0, 0.0, 44.8]], "symbols": "Ni O Ni O Ni O Ni O Ni O Ni O Ni O Ni O Ni O Ni O Ni O Ni O Ni O Ni O Ni O Ni O Ni O Ni O Ni O Ni O Ni O Ni O Ni O Ni O Ni O Ni O Ni O Ni O Ni O Ni O Ni O Ni O Ni O Ni O Ni O Ni O Nd S Nd S Nd S Nd S Nd S Nd S Nd S Nd S Nd S Nd S", "substrate_atoms": 72, "positions_from_the_learned_potential_A": [[-2.94, 5.84, 6.53], [-1.47, 1.44, 6.52], [-2.94, 2.91, 6.54], [-1.47, 4.37, 6.52], [-1.47, 1.44, 8.63], [-2.94, 2.91, 8.65], [-1.47, 4.37, 8.63], [-2.94, 5.84, 8.65], [-2.94, 2.91, 10.73], [-1.47, 4.37, 10.75], [-2.94, 5.84, 10.73], [-1.47, 1.44, 10.75], [-1.47, 4.37, 12.84], [-2.94, 5.84, 12.84], [-1.47, 1.44, 12.84], [-2.94, 2.91, 12.84], [-2.94, 5.84, 14.92], [-1.47, 1.45, 14.92], [-2.94, 2.91, 14.92], [-1.47, 4.38, 14.92], [-1.47, 1.45, 16.99], [-2.94, 2.92, 16.99], [-1.47, 4.38, 16.99], [-2.94, 5.85, 16.99], [-2.94, 2.92, 19.09], [-1.47, 4.38, 19.1], [-2.93, 5.85, 19.09], [-1.47, 1.45, 19.09], [-1.47, 4.38, 21.18], [-2.93, 5.85, 21.2], [-1.47, 1.45, 21.2], [-2.93, 2.91, 21.2], [-2.93, 5.84, 23.33], [-1.46, 1.45, 23.21], [-2.93, 2.91, 23.33], [-1.46, 4.38, 23.52], [-0.0, 5.84, 6.53], [-4.41, 1.44, 6.52], [-0.0, 2.91, 6.54], [-4.41, 4.37, 6.52], [-4.41, 1.44, 8.63], [-0.0, 2.91, 8.65], [-4.41, 4.37, 8.63], [-0.0, 5.84, 8.65], [-0.0, 2.91, 10.73], [-4.41, 4.37, 10.75], [-0.0, 5.84, 10.73], [-4.41, 1.44, 10.75], [-4.4, 4.37, 12.84], [-5.87, 5.84, 12.84], [-4.4, 1.44, 12.84], [-5.87, 2.91, 12.84], [-5.87, 5.84, 14.92], [-4.4, 1.45, 14.92], [-5.87, 2.91, 14.92], [-4.4, 4.38, 14.92], [-4.4, 1.45, 16.99], [-5.87, 2.92, 16.99], [-4.4, 4.38, 16.99], [-5.87, 5.85, 16.99], [-5.87, 2.92, 19.09], [-4.4, 4.38, 19.1], [-5.87, 5.85, 19.09], [-4.4, 1.45, 19.1], [-4.4, 4.38, 21.2], [-5.87, 5.85, 21.2], [-4.4, 1.45, 21.18], [-5.87, 2.91, 21.2], [-5.87, 5.84, 23.33], [-4.4, 1.45, 23.52], [-5.87, 2.91, 23.33], [-4.4, 4.38, 23.21], [-1.46, 4.35, 38.03], [-4.4, 4.35, 38.28], [-4.4, 4.36, 35.24], [-1.46, 4.36, 35.22], [-1.46, 4.35, 32.3], [-4.4, 4.35, 32.3], [-4.4, 4.35, 29.35], [-4.4, 1.42, 29.4], [-1.47, 4.36, 26.56], [-4.41, 4.35, 26.34], [-4.4, 1.42, 38.03], [-1.46, 1.42, 38.28], [-1.46, 1.42, 35.24], [-4.4, 1.42, 35.22], [-4.4, 1.42, 32.3], [-1.46, 1.42, 32.3], [-1.46, 1.42, 29.34], [-1.47, 4.35, 29.4], [-4.41, 1.42, 26.56], [-1.47, 1.42, 26.33]], "relaxed_positions_A": [[-2.94, 5.84, 6.53], [-1.47, 1.44, 6.52], [-2.94, 2.91, 6.54], [-1.47, 4.37, 6.52], [-1.47, 1.44, 8.63], [-2.94, 2.91, 8.65], [-1.47, 4.37, 8.63], [-2.94, 5.84, 8.65], [-2.94, 2.91, 10.73], [-1.47, 4.37, 10.75], [-2.94, 5.84, 10.73], [-1.47, 1.44, 10.75], [-1.47, 4.37, 12.84], [-2.94, 5.84, 12.84], [-1.47, 1.44, 12.84], [-2.94, 2.91, 12.84], [-2.94, 5.84, 14.92], [-1.47, 1.45, 14.92], [-2.94, 2.91, 14.92], [-1.47, 4.38, 14.92], [-1.47, 1.45, 16.99], [-2.94, 2.92, 16.99], [-1.47, 4.38, 16.99], [-2.94, 5.85, 16.99], [-2.94, 2.92, 19.08], [-1.47, 4.38, 19.09], [-2.94, 5.85, 19.08], [-1.47, 1.45, 19.06], [-1.47, 4.39, 21.17], [-2.94, 5.86, 21.14], [-1.47, 1.46, 21.15], [-2.94, 2.92, 21.15], [-2.94, 5.86, 23.26], [-1.47, 1.47, 23.16], [-2.94, 2.93, 23.26], [-1.47, 4.39, 23.38], [-0.0, 5.84, 6.53], [-4.41, 1.44, 6.52], [-0.0, 2.91, 6.54], [-4.41, 4.37, 6.52], [-4.41, 1.44, 8.63], [-0.0, 2.91, 8.65], [-4.41, 4.37, 8.63], [-0.0, 5.84, 8.65], [-0.0, 2.91, 10.73], [-4.41, 4.37, 10.75], [-0.0, 5.84, 10.73], [-4.41, 1.44, 10.75], [-4.4, 4.37, 12.84], [-5.87, 5.84, 12.84], [-4.4, 1.44, 12.84], [-5.87, 2.91, 12.84], [-5.87, 5.84, 14.92], [-4.4, 1.45, 14.92], [-5.87, 2.91, 14.92], [-4.4, 4.38, 14.92], [-4.4, 1.45, 16.99], [-5.87, 2.92, 16.99], [-4.4, 4.38, 16.99], [-5.87, 5.85, 16.99], [-5.87, 2.92, 19.08], [-4.4, 4.38, 19.06], [-5.87, 5.85, 19.08], [-4.4, 1.45, 19.09], [-4.4, 4.39, 21.15], [-5.87, 5.86, 21.14], [-4.4, 1.46, 21.17], [-5.87, 2.92, 21.14], [-5.87, 5.86, 23.27], [-4.4, 1.47, 23.38], [-5.87, 2.93, 23.26], [-4.4, 4.4, 23.16], [-1.47, 4.37, 37.5], [-4.4, 4.37, 37.75], [-4.4, 4.37, 34.72], [-1.47, 4.37, 34.69], [-1.47, 4.36, 31.77], [-4.4, 4.36, 31.77], [-4.4, 4.36, 28.92], [-4.4, 1.43, 28.86], [-1.46, 4.37, 25.74], [-4.4, 4.36, 26.15], [-4.41, 1.44, 37.5], [-1.47, 1.44, 37.75], [-1.46, 1.44, 34.72], [-4.4, 1.44, 34.69], [-4.4, 1.43, 31.77], [-1.47, 1.43, 31.77], [-1.47, 1.43, 28.92], [-1.47, 4.36, 28.86], [-4.41, 1.43, 25.74], [-1.47, 1.43, 26.15]], "largest_force_eV_per_A": 0.065}, "notes_on_the_results": {"known_limit": "Against measurements of liquid metals on crystals with a gap, this method's works of separation did worse than predicting no change. They are those of ideal, clean faces, and can be many times the measured ones, above all on diamond, SiC and nitrides. Our DFT code often warns that a k-mesh, which is shifted off Γ, lacks the crystal's symmetry. For 107 bulk crystals with that warning, the HSE06 gaps were within 0.1 eV of VASP's. Its effect on the slabs is untested. "}, "run_times": ["structure search with the learned potential PET-MAD and D3 (92 atoms): 209 s on 16 vCPUs (AMD EPYC).", "r²SCAN+rVV10 potentials and edges of a bulk crystal in our DFT code (4 atoms): 7 s on 16 vCPUs (AMD EPYC).", "HSE06 band edges of a bulk crystal in our DFT code (4 atoms): 9 s on 16 vCPUs (AMD EPYC).", "r²SCAN+rVV10 relaxation of a slab in our DFT code, 3 runs (20 to 92 atoms): 38 to 2,237 s each on 16 vCPUs (AMD EPYC, Intel Xeon).", "r²SCAN+rVV10 single point of a slab in our DFT code, 3 runs (20 to 92 atoms): 27 to 640 s each on 16 vCPUs (Intel Xeon)."]}